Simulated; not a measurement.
{"property": "energy of a planar fault", "host": "InP", "host_structure": "zinc-blende", "fault": "antiphase boundary on (1 1 0)", "condition": "10×10²⁰ free electrons per cm³", "series": ["The antiphase boundary on (1 1 0) in zinc-blende InP, by free carriers"], "definition": "The energy is the excess over the perfect crystal, for each unit of the fault's area. The two elements change places across the boundary, so that as built like atoms bond, as many of each. As it relaxed, its two sides moved 0.8 Å sideways from the ideal structure's. The carriers have a uniform background of opposite charge in place of dopants, in the neutral crystal's lattice. The smearing weakens their binding, and a deep level can draw only on the carriers of this short cell.", "method": "r²SCAN, with plane waves and PAW, in a periodic cell of 56 atoms with no vacuum, and two boundaries in its 58 Å. Its structure was searched for in the unstrained neutral crystal. The learned potential PET-MAD relaxed 4 shaken starts, and 4 in cells doubled in the plane. r²SCAN relaxed the ideal structure, the potential's lowest and a shake of the best, with the atoms and the cell's third vector free. No atom was added or removed. The best was then shaken and relaxed again with the free carriers, so a quite different form that this favours would be missed. The plane waves faded out smoothly about a cutoff of 360 eV, with Gaussian smearing of 0.1 eV, and energies are taken to zero width. It was relaxed on 12×9×1 k-points, and its energy is on 24×17×2. The DFT code's search for lower electronic states ran on each final structure, and included magnetic ones. HSE06, PBEsol and LDA repeated it as single points on r²SCAN's structures, at 300, 300 and 300 eV. The structures were scaled by 0.995 for PBEsol and 0.987 for LDA, which brings the pure host to that functional's own volume. HSE06 took the coarser mesh, and its energies add r²SCAN's change from that to the finer one. There is no spin–orbit coupling, and no vibration or temperature. Neighbours are listed out to 3.12 Å, or to 1.22 times the nearest one's distance if that is more.", "known_errors": "Boundaries of this sort haven't been checked against measurements. Cells half as long again moved 14 faults' energies by 1.2 mJ/m² (0.5%) on average, and at most by 9 (2.5%). A search with about three times the starts changed none of 19 boundaries drawn at random. The effect of strain or of carriers hasn't been checked against measurements.", "fault_energy_mJ_per_m2": {"r2SCAN": 424, "HSE06": 417, "PBEsol": 342, "LDA": 333}, "agreement": "The methods agree on the sign. They span 91, or 24% of their mean size.", "at_the_fault_r2SCAN": {"energy_for_each_cell_of_the_plane_meV": 653.5, "area_of_that_cell_ang2": 24.67, "on_the_coarser_mesh_mJ_per_m2": 426, "expansion_along_the_normal_ang": -0.029, "nearest_inequivalent_atoms": [{"element": "In", "height_ang": -5.24, "neighbours_ang": "1 P at 2.535, 1 P at 2.553, 2 P at 2.558", "bader_charge_e": 0.94}, {"element": "P", "height_ang": -5.18, "neighbours_ang": "3 In at 2.559, 1 In at 2.584", "bader_charge_e": -0.99}, {"element": "P", "height_ang": -3.19, "neighbours_ang": "1 In at 2.535, 3 In at 2.556", "bader_charge_e": -1.0}, {"element": "In", "height_ang": -3.06, "neighbours_ang": "2 P at 2.555, 1 P at 2.584, 1 P at 2.611", "bader_charge_e": 0.93}, {"element": "P", "height_ang": -1.01, "neighbours_ang": "1 P at 2.222, 2 In at 2.585, 1 In at 2.611", "bader_charge_e": -0.68}, {"element": "In", "height_ang": -0.99, "neighbours_ang": "1 P at 2.557, 2 P at 2.585, 1 In at 2.752", "bader_charge_e": 0.64}]}, "perfect_crystal_r2SCAN": {"space_group": "F-43m (216)", "unstrained_cell_to_which_the_indices_refer": {"a_ang": 5.907, "b_ang": 5.907, "c_ang": 5.907, "alpha": 90.0, "beta": 90.0, "gamma": 90.0}, "bulk_modulus_at_fixed_shape_and_sites_GPa": 68, "unstrained_gap_eV": 1.03, "atoms": [{"element": "In", "neighbours_ang": "4 P at 2.558", "bader_charge_e": 0.94}, {"element": "P", "neighbours_ang": "4 In at 2.558", "bader_charge_e": -0.99}]}, "structure_r2SCAN": {"space_group": "Pnnm (58)", "cell_ang": [[4.177, 0.0, 0.0], [0.0, 5.907, 0.0], [0.0, 0.0, 58.418]], "atoms_ang": ["In 2.088 3.360 1.072", "P -0.001 4.837 1.082", "In -0.001 0.404 3.175", "P 2.088 1.882 3.156", "In 2.088 3.359 5.241", "P -0.001 4.836 5.262", "In -0.001 0.399 7.370", "P 2.088 1.876 7.313", "In 2.088 3.353 9.395", "P -0.001 4.828 9.461", "In -0.001 0.402 11.579", "P 2.088 1.868 11.450", "In 2.088 3.173 13.649", "P -0.001 4.697 13.633", "P -0.001 -0.263 15.644", "In 2.088 1.261 15.628", "P 2.088 2.566 17.827", "In -0.001 4.032 17.698", "P -0.001 -0.394 19.816", "In 2.088 1.081 19.882", "P 2.088 2.559 21.964", "In -0.001 4.036 21.907", "P -0.001 -0.402 24.015", "In 2.088 1.075 24.036", "P 2.088 2.553 26.121", "In -0.001 4.030 26.102", "P -0.001 -0.402 28.195", "In 2.088 1.074 28.204", "P 2.088 2.551 30.291", "In -0.001 4.028 30.282", "P -0.001 -0.401 32.365", "In 2.088 1.077 32.384", "P 2.088 2.552 34.471", "In -0.001 4.029 34.450", "P -0.001 -0.395 36.522", "In 2.088 1.082 36.579", "P 2.088 2.559 38.670", "In -0.001 4.035 38.604", "P -0.001 -0.387 40.659", "In 2.088 1.079 40.788", "P 2.088 2.691 42.842", "In -0.001 4.215 42.858", "In -0.001 0.220 44.837", "P 2.088 1.744 44.853", "In 2.088 3.356 46.907", "P -0.001 4.822 47.036", "In -0.001 0.400 49.091", "P 2.088 1.875 49.025", "In 2.088 3.352 51.116", "P -0.001 4.829 51.173", "In -0.001 0.406 53.245", "P 2.088 1.883 53.224", "In 2.088 3.358 55.311", "P -0.001 4.835 55.330", "In -0.001 0.407 57.414", "P 2.088 1.883 57.404"]}, "notes_on_the_results": {"doubts": ["In HSE06 the DFT code warned of excitonic_instability. That is a numerical caution on a cell with little or no gap, and not a finding."]}, "run_times": ["r²SCAN relaxation of the perfect crystal, in the DFT code (2 atoms): 7 s on 8 vCPUs (AMD EPYC).", "a search of a boundary's structures on the learned potential PET-MAD (56 atoms): 46 s on 16 vCPUs (AMD EPYC).", "r²SCAN relaxation of a fault, with single points of it and of the perfect crystal, in the DFT code (56 atoms): 453 s on 16 vCPUs (AMD EPYC).", "r²SCAN relaxation of a fault under its strain or carriers, with single points of it and of the perfect crystal, in the DFT code, in which at least one calculation stopped for want of memory (56 atoms): 1,050 s on 16 vCPUs (AMD EPYC).", "HSE06 single points on r²SCAN's structures, in the DFT code (56 atoms): 2,146 s on 32 vCPUs (Intel Xeon).", "PBEsol search for the perfect crystal's volume, in the DFT code (2 atoms): 4 s on 8 vCPUs (AMD EPYC).", "PBEsol single points on r²SCAN's structures, in the DFT code (56 atoms): 186 s on 32 vCPUs (AMD EPYC).", "LDA search for the perfect crystal's volume, in the DFT code (2 atoms): 4 s on 8 vCPUs (AMD EPYC).", "LDA single points on r²SCAN's structures, in the DFT code (56 atoms): 421 s on 32 vCPUs (Intel Xeon)."]}